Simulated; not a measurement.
{"property": "binding of a point defect to a dislocation", "host": "Mo", "host_structure": "bcc", "dislocation": "⟨100⟩ edge dislocation", "burgers_vector": "⟨100⟩, 3.13 Å long", "line": "⟨011⟩", "glide_plane": "{011}", "defect": "Au in place of Mo", "series": ["Substitutes for Mo, and its vacancy, at the ⟨100⟩ edge dislocation in Mo, by defect", "Au in place of Mo at the dislocations of Mo, by dislocation", "Substitutional Au at the ⟨100⟩ edge dislocation in bcc elements, by host"], "definition": "The defect's energy in the perfect crystal less that at its best place found at the core, each over the same cell without it, so that a positive value means attraction. The defect is defined by the atoms added and removed, and may take any shape.", "cell": "A periodic cell of 588 atoms, 8.9 Å long along the line, has two straight dislocations of opposite sign. Each lies 20 Å from the nearest other, and the cell was strained to cancel its mean normal stresses across the line, which leaves shear stresses of up to 0.5 GPa. One dislocation takes the defect.", "method": "Plane-wave PAW DFT in our DFT code, at 0 K, with no vibrations or spin–orbit coupling. Every run has a cutoff of 330 eV (the middle of its fade, and below the program's default for many elements) and Gaussian smearing of 0.25 eV. PBEsol relaxed the structures, at its own lattice. The values in r²SCAN and RPBE are single points on those, scaled to each one's own volume. Each supercell's energy follows our DFT code's search for lower electronic states, magnetic ones included. The reference is a perfect supercell of 252 atoms with the same length along the line. Forces are under 0.02 eV/Å, with the atoms over 11 Å across the line from the defect held, on a 1×1×2 k-mesh that is shifted by a quarter step. Half-shifted meshes of 2×2×7 and 3×3×7 in the two cells, run from the same moments with no new search, change PBEsol's binding by -0.02 eV, which is added to each method's value. They also decide between places within 0.08 eV.", "search": "At the core the learned potential PET-MAD made 47 relaxations, from unlike sites and from random leaps. DFT relaxed 5 structures: the lowest of those and some sites picked for their strain or bonding. The perfect crystal was searched likewise, with 1 in DFT.", "known_errors": "This kind of calculation narrowly missed its check against measurements. r²SCAN gave 9 of 13 bindings within a factor of 1.5 (median error 18%), while H in Al, N in Fe, O in Ta and Ag in Al were 36 to 70% too weak. Differences between like cases had 13 of 16 signs right, but a median error of 53%, where 50% was allowed. That covers only the hosts Al, Fe, Ni, Cu, Ag, Ta and W. In a test with embedded-atom potentials, this cell bound a vacancy 3% more strongly in W and 0% more strongly in Fe than a cell over twice as wide. In 5 DFT repeats, a line at least half as long again changed the binding by 0.015 eV (3%) on average. In 11 random cases, a search twice as wide and from another seed changed none by over 0.03 eV (3%). On nine bindings in Al, Cu, Mo and W, eight of them in smaller cells, r²SCAN in VASP differed by 0.012 eV (2%) on average, and by at most 0.035 eV (9%). On 27 in Al, Nb and Ta it differed by 0.029 eV (4%) on average, and most for Fe, whose moments differed too: by 0.12 eV (14%) in Ta, and by 0.23 eV in Nb, where our DFT code found no binding. In 58 tests of r²SCAN, PBEsol and RPBE on small cells, these settings gave forces within 0.5% of those at 600 eV with the default cores.", "binding_energy_eV": {"PBEsol": 1.59, "r²SCAN": 1.6, "RPBE": 1.54}, "agreement": "All find attraction. They span 0.06 eV, or 4% of their mean size.", "by_place": {"about": "PBEsol's binding at each unlike place that it relaxed, on the relaxations' mesh, plus the finer meshes' change of the best place's binding. So the other rows can be 0.1 eV off.", "columns": ["x from the core's middle (Å)", "y", "the clean site's volume (% over the crystal's)", "nearest atoms", "binding (eV)"], "rows": [[-0.8, 3.0, 18.1, "12 Mo at 2.85–3.08 Å", 1.59], [0.8, 1.3, 23.7, "9 Mo at 2.64–3.17 Å", 1.47], [-0.6, -0.9, 1.6, "9 Mo at 2.55–2.99 Å", 1.27], [0.8, -1.3, -6.2, "11 Mo at 2.59–3.11 Å", 1.06], [3.9, -14.6, -0.3, "14 Mo at 2.76–3.13 Å", 0.0, "between the dislocations"]]}, "structures_in_PBEsol": {"about": "Of the main states. Atoms are given in Å from the guest, with z along the line, and at the core y normal to {011}. The crystal's nearest neighbours are 2.71 Å apart. A Löwdin charge depends on its basis, and suits only a comparison of the two places.", "clean_core": {"atoms_unlike_the_crystal's_by_common_neighbour_analysis_in_4.43_ang_of_line": {"other": 12}}, "at_the_core": {"ang_from_the_core's_middle": 3.1, "side": "away from the extra half-plane (stretched)", "clean_site's_Voronoi_volume_percent_over_the_crystal's": 18.1, "nearest_atoms": "12 Mo at 2.85–3.08 Å", "ang_off_its_site": 0.25, "host_atoms_that_moved_over_0.3_bonds": 0, "Lowdin_charge_e": 0.51, "moment_added_to_the_cell_muB": 0.0, "atoms": ["Au 0.00 0.00 0.00", "Mo -2.27 -1.72 0.00", "Mo 1.77 2.26 0.00", "Mo -0.60 -1.75 2.24", "Mo -0.60 -1.75 -2.24", "Mo 1.92 0.05 -2.19", "Mo 1.91 0.05 2.20", "Mo -1.74 2.39 0.00", "Mo 2.29 -1.92 0.00", "Mo -2.04 0.36 -2.21", "Mo -2.04 0.36 2.22", "Mo 0.03 2.18 -2.17", "Mo 0.03 2.18 2.18", "Mo 3.67 0.22 0.00", "Mo -3.71 0.48 0.00"]}, "in_the_perfect_crystal": {"nearest_atoms": "14 Mo at 2.78–3.09 Å", "ang_off_its_site": 0.0, "host_atoms_that_moved_over_0.3_bonds": 0, "Lowdin_charge_e": 0.58, "moment_added_to_the_cell_muB": 0.0, "atoms": ["Au 0.00 0.00 0.00", "Mo -1.60 0.00 -2.27", "Mo -1.61 -2.27 0.00", "Mo 1.60 0.00 2.27", "Mo 1.61 -2.27 0.00", "Mo 1.61 0.00 -2.27", "Mo -1.61 2.27 0.00", "Mo 1.61 2.27 0.00", "Mo -1.60 0.00 2.28", "Mo 0.00 -2.18 -2.18", "Mo 0.00 2.19 -2.18", "Mo -3.09 0.00 0.00", "Mo 0.00 -2.18 2.19", "Mo 0.00 2.18 2.18", "Mo 3.09 0.00 0.00"]}}, "run_times": ["PBEsol relaxation of the host alone in the dipole's cell, with a search for lower electronic states, in our DFT code (588 atoms): 166 s on one H200.", "a search of a defect's sites and shapes, with the learned potential PET-MAD, 2 runs (252 to 588 atoms): 77 to 206 s each on 16 vCPUs (AMD EPYC).", "PBEsol relaxation of the defect in the dipole's cell, with a search for lower electronic states, in our DFT code, 5 runs (588 atoms): 160 to 182 s each on one H100.", "PBEsol single point of the host alone in the dipole's cell, on a finer mesh, in our DFT code (588 atoms): 70 s on one H200.", "PBEsol single point of the defect in the dipole's cell, on a finer mesh, in our DFT code (588 atoms): 77 s on one H100.", "r²SCAN single point of the defect in the dipole's cell, with a search for lower electronic states, in our DFT code (588 atoms): 255 s on one H100.", "r²SCAN single point of the host alone in the dipole's cell, with a search for lower electronic states, in our DFT code (588 atoms): 254 s on one H200.", "RPBE single point of the defect in the dipole's cell, with a search for lower electronic states, in our DFT code (588 atoms): 138 s on one H100.", "RPBE single point of the host alone in the dipole's cell, with a search for lower electronic states, in our DFT code (588 atoms): 136 s on one H200.", "PBEsol relaxation of the host alone in the perfect supercell, with a search for lower electronic states, in our DFT code (252 atoms): 1,207 s on 16 vCPUs (AMD EPYC).", "PBEsol relaxation of the defect in the perfect supercell, with a search for lower electronic states, in our DFT code (252 atoms): 36 s on one H100.", "PBEsol single point of the host alone in the perfect supercell, on a finer mesh, in our DFT code (252 atoms): 23 s on one H200.", "PBEsol single point of the defect in the perfect supercell, on a finer mesh, in our DFT code (252 atoms): 27 s on one H100.", "r²SCAN single point of the defect in the perfect supercell, with a search for lower electronic states, in our DFT code (252 atoms): 53 s on one H100.", "r²SCAN single point of the host alone in the perfect supercell, with a search for lower electronic states, in our DFT code (252 atoms): 2,073 s on 16 vCPUs (AMD EPYC).", "RPBE single point of the defect in the perfect supercell, with a search for lower electronic states, in our DFT code (252 atoms): 33 s on one H100.", "RPBE single point of the host alone in the perfect supercell, with a search for lower electronic states, in our DFT code (252 atoms): 1,298 s on 16 vCPUs (AMD EPYC)."]}